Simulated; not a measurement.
{"formula": "Cs2NaCmF6", "space_group": "Fm-3m", "property": "effective masses", "method": {"name": "r²SCAN without spin–orbit coupling or phonons, as the bare bands' conductivity masses, averaged over each edge's carriers at 300 K", "program": "The DFT code and BoltzTraP2 26.3.1"}, "notes": ["The distance to the next band is the least at one k-point, among the states within 0.1 eV of the edge.", "A density-of-states mass is that of one band with both spins which would hold as many carriers.", "The moments are held in their order, which a real crystal may have lost at 300 K. Another order, even of nearly the same energy, can halve or double a heavy mass.", "Values are capped at 50 mₑ. A heavier mass is only rough, and the interpolation's noise can make it far too light.", "In reality an actinide's 5f bands are much changed by spin–orbit coupling and by correlation, which are left out, so the figures for any edge that is made of them are only a rough guide.", "The remaining notes are on the crystal's structure and ground state.", "Nearly all the compounds of Cm from which the hull is built are copies of like elements' compounds, so a missing competing phase is likelier than usual.", "The gap of a halide in r²SCAN is typically 25 to 35% too narrow, by our tests.", "With spin–orbit coupling a gap in r²SCAN is usually too narrow, so it needn't be nearer the real one than the gap without.", "r²SCAN can choose the wrong magnetic order, or give one to a crystal that really has none."], "caution": "Some of these results are doubtful; see the notes after them.", "values": {"electron_mass_mₑ": "over 50", "electron_density_of_states_mass_mₑ": 30, "effective_density_of_conduction_states_at_300_K_per_cm3": 4.1e+21, "conduction_bottom_at": "L", "distance_to_the_next_conduction_band_of_its_spin_eV": 0.32, "distance_to_the_conduction_bottom_of_the_other_spin_eV": 0.44, "hole_mass_mₑ": "over 50", "hole_density_of_states_mass_mₑ": 34, "effective_density_of_valence_states_at_300_K_per_cm3": 5.1e+21, "valence_top_at": "Γ", "distance_to_the_next_valence_band_of_its_spin_eV": 0.0, "distance_to_the_valence_top_of_the_other_spin_eV": 2.62}, "structure": {"cell": {"a": 9.166}, "sites": [["Cs", "8c", 0.25, 0.25, 0.25], ["Na", "4a", 0, 0, 0], ["Cm", "4b", 0.5, 0.5, 0.5], ["F", "24e", 0.2522, 0, 0]], "relaxed_in": "r²SCAN", "starting_structure": "a guess, made by putting other elements into another crystal's structure, with its cell estimated from like compounds, by learned potentials and a fit to DFT's volumes"}, "ground_state": {"method": "r²SCAN", "program": "dft", "energy_above_hull_meV_per_atom": 7, "magnetic_order": "ferromagnetic", "kind_of_order_is_decided_in_this_method": false}, "notes_on_the_results": {"notes": ["Electrons, whose edge lies at L: 1900 mₑ in all directions. Their density-of-states mass, that of one band with both spins which would hold as many carriers as all their valleys do, is 29.9 mₑ. At the edge's own wavevector, the next band of its spin lies 0.33 eV higher. Among the states within 0.1 eV of the edge, that vertical distance falls to about 0.32 eV. The other spin's edge lies about 0.44 eV higher.", "Holes, whose edge lies at Γ: 62 mₑ in all directions. Their density-of-states mass, that of one band with both spins which would hold as many carriers as all their valleys do, is 34.4 mₑ. Three bands of one spin meet at the edge, to within 5 meV. The other spin's edge lies about 2.62 eV lower.", "HSE06 puts the conduction bottom at Γ, so the electrons' masses may differ from these.", "A check of the slopes at some points suggests that the interpolation makes the holes about 12% too heavy.", "The remaining notes are on the crystal's structure and ground state.", "The magnetic order is undecided, since the lowest states are too close to rank with confidence."], "on_the_method": {"known_error": "We have no test on magnets or on bands as narrow as its electrons' and holes', whose masses depend strongly on the functional, and whose real carriers often hop as small polarons."}}, "run_times": {"this_property": ["r²SCAN single point with band energies, 2 runs (10 atoms, 6×6×6 k-mesh, spin-polarised): 19 s (bands at 20 k-points) and 44 s (bands at 42 k-points) on 4 vCPUs.", "r²SCAN single point with band energies, 2 runs (10 atoms, 6×6×6 k-mesh, bands at 320 k-points, spin-polarised): 29 to 41 s each on 16 vCPUs (Intel Xeon).", "BoltzTraP2, band interpolation and Boltzmann transport (10 atoms, 11 bands, 26 irreducible k-points): 6 s on 4 vCPUs (AMD EPYC).", "Together these used 23 vCPU-minutes."]}}